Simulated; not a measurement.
{"formula": "Ba2P3", "space_group": "P2_1/c", "property": "band gap", "method": {"name": "HSE06, without phonons or spin–orbit coupling, but for the values that name the coupling", "program": "dft", "known_error": "In our tests on 150 semiconductors to which it gave 1 to 4 eV, HSE06 missed the measured gap by 0.3 eV on average, and was up to about 1 eV too narrow in ionic ones."}, "notes": ["HSE06's band edges were sought on its k-mesh, at points where the ground state's bands lie at or near their edges, and where its own levels pointed to a narrower gap. So a place that symmetry doesn't fix is usually taken from those bands, and is only rough.", "Coordinates of k are in the reciprocal axes of the conventional cell."], "structure": {"cell": {"a": 6.425, "b": 12.134, "c": 14.439, "beta": 90.89}, "sites": [["Ba", "4e", 0.0598, 0.0196, 0.2654], ["Ba", "4e", 0.2439, 0.6239, 0.5185], ["Ba", "4e", 0.2553, 0.1258, 0.487], ["Ba", "4e", 0.4373, 0.7295, 0.2736], ["P", "4e", 0.0405, 0.2425, 0.6615], ["P", "4e", 0.1237, 0.2027, 0.8088], ["P", "4e", 0.2285, 0.1373, 0.0794], ["P", "4e", 0.2639, 0.6087, 0.0891], ["P", "4e", 0.3715, 0.0561, 0.8169], ["P", "4e", 0.4568, 0.0094, 0.6727]], "relaxed_in": "r²SCAN+rVV10", "starting_structure": "a guess, made by putting other elements into another crystal's structure, and relaxing or resizing it with learned potentials"}, "values": {"band_gap_eV": 1.52, "gap_type": "indirect", "valence_top_at": "Γ", "conduction_bottom_at": "near k = (0.2, 0, −0.5)", "least_direct_gap_eV": 1.56, "least_direct_gap_at": "Γ", "band_gap_with_spin_orbit_eV": 1.52}, "ground_state": {"method": "r²SCAN+rVV10", "program": "dft", "energy_above_hull_meV_per_atom": 34, "band_gap_eV": 1.09, "magnetic_order": "none"}, "notes_on_the_results": {"notes": ["At their nearest, the two edges' k-points lie 0.29 Å⁻¹ apart.", "Spin–orbit coupling doesn't change the gap in r²SCAN on this structure, and so is taken not to change HSE06's."]}, "run_times": {"this_property": ["HSE06 single point with band energies (40 atoms, 4 k-points, bands at 7 k-points): 31 s on 32 vCPUs (AMD EPYC).", "r²SCAN single point (40 atoms, 8 k-points): 24 s on 4 vCPUs (AMD EPYC).", "r²SCAN single point (40 atoms, 40 k-points): 25 s on 16 vCPUs (AMD EPYC).", "r²SCAN single point with band energies, 2 runs (40 atoms, 8 k-points): 19 s (bands at 15 k-points) and 34 s (bands at 46 k-points) on 16 vCPUs (AMD EPYC).", "r²SCAN+SOC single point with band energies (40 atoms, 8 k-points, with a search for the band edges over many further k-points): 77 s on 16 vCPUs (AMD EPYC).", "Together these used 59 vCPU-minutes.", "Of these, the runs added for a study of the band edges with spin–orbit coupling (methods run: r²SCAN, r²SCAN+SOC) used 43 vCPU-minutes.", "A calculation may also rest on runs that weren't added for it."]}}